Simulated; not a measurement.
{"property": "energy of slip along a plane", "host": "W", "host_structure": "bcc", "slip": "slip by [0 0 1] on (1 0 0)", "series": ["The slip by [0 0 1] on (1 0 0) in bcc crystals", "Slip in bcc W"], "definition": "It's the generalised stacking-fault energy: the excess over the perfect crystal, for each unit of area, as the crystal above a plane slips on that below. Its highest value is the unstable fault energy, and isn't a dislocation's Peierls barrier. On the straight path the atoms and the cell relax only along the normal. Its second half mirrors its first. No atom relaxes along the vector, and the plane keeps its smallest cell, so a lower route may exist.", "method": "r²SCAN, with plane waves and PAW, in a leaning periodic cell of 14 atoms with no vacuum, and one slip plane in its 22 Å. The learned potential PET-MAD mapped 121 shifts, up to 1.1 Å to either side of the straight path. It found no route over 4% lower, and r²SCAN's top fell by under 2% when it was shaken and freed sideways. The plane waves faded out smoothly about a cutoff of 330 eV, with Gaussian smearing of 0.2 eV, and energies are taken to zero width. It was relaxed on 15×15×2 (generalised) k-points, and its energy is on 27×27×4 (generalised). The DFT code's search for lower electronic states ran on each final structure, and included magnetic ones. PBEsol, RPBE and LDA repeated the highest points as single points on r²SCAN's structures, at 330, 330 and 330 eV. The structures were scaled by 0.995 for PBEsol, 1.009 for RPBE and 0.989 for LDA, which brings the pure host to that functional's own volume. There is no spin–orbit coupling, and no vibration or temperature. Neighbours are listed out to 3.35 Å, or to 1.22 times the nearest one's distance if that is more.", "known_errors": "The energy of slip hasn't been checked against measurements. Cells half as long again moved six curves' tops by 0.3% on average. A search on a wider grid, with about four times the points, found no lower unbroken path for any of 20 curves drawn at random.", "geometry_r2SCAN": {"vector_in_the_printed_cells_ang": [-3.169, 0.0, 0.0], "its_length_ang": 3.169, "gap_between_the_atomic_planes_ang": 1.584}, "straight_path": {"highest_energy_mJ_per_m2": {"r2SCAN": 4007, "PBEsol": 3848, "RPBE": 3578, "LDA": 3816}, "agreement": "The methods agree on the sign. They span 429, or 11% of their mean size.", "its_share_of_the_vector": 0.5, "steepest_slope_r2SCAN_GPa": 40.41, "curve_r2SCAN": {"share_of_the_vector": [0.083, 0.167, 0.25, 0.333, 0.417, 0.5], "energy_mJ_per_m2": [318, 1154, 2203, 3150, 3784, 4007], "restoring_stress_GPa": [23.3, 37.79, 39.44, 30.59, 16.47, 0.0], "expansion_along_the_normal_ang": [0.02, 0.09, 0.18, 0.29, 0.38, 0.42], "shortest_distance_across_the_plane_ang": ["W–W 2.62", "W–W 2.56", "W–W 2.55", "W–W 2.58", "W–W 2.61", "W–W 2.62"]}, "at_the_highest_point_r2SCAN": {"on_the_coarser_mesh_mJ_per_m2": 3987, "nearest_inequivalent_atoms": [{"element": "W", "height_ang": -4.18, "neighbours_ang": "4 W at 2.738, 4 W at 2.756, 1 W at 3.137, 1 W at 3.156, 4 W at 3.169", "bader_charge_e": 0.02}, {"element": "W", "height_ang": -2.58, "neighbours_ang": "4 W at 2.715, 4 W at 2.756, 4 W at 3.169, 1 W at 3.178", "bader_charge_e": 0.0}, {"element": "W", "height_ang": -1.04, "neighbours_ang": "2 W at 2.622, 4 W at 2.715, 1 W at 3.137, 4 W at 3.169", "bader_charge_e": -0.02}], "cell_ang": [[3.169, 0.0, 0.0], [0.0, 3.169, 0.0], [-1.584, 0.0, 22.601]], "atoms_ang": ["W 1.584 1.584 0.776", "W 0.000 0.000 2.356", "W 1.584 1.584 3.945", "W 0.000 0.000 5.526", "W 1.584 1.584 7.100", "W 0.000 0.000 8.705", "W 1.584 1.584 10.237", "W 1.584 0.000 12.326", "W 0.000 1.584 13.859", "W 1.584 0.000 15.464", "W 0.000 1.584 17.037", "W 1.584 0.000 18.619", "W 0.000 1.584 20.207", "W 1.584 0.000 21.788"]}}, "perfect_crystal_r2SCAN": {"space_group": "Im-3m (229)", "unstrained_cell_to_which_the_indices_refer": {"a_ang": 3.169, "b_ang": 3.169, "c_ang": 3.169, "alpha": 90.0, "beta": 90.0, "gamma": 90.0}, "bulk_modulus_at_fixed_shape_and_sites_GPa": 319, "atoms": [{"element": "W", "neighbours_ang": "8 W at 2.744, 6 W at 3.169", "bader_charge_e": 0.0}]}, "run_times": ["r²SCAN relaxation of the perfect crystal, in the DFT code (1 atoms): 11 s on 8 vCPUs (AMD EPYC).", "a search of paths of slip on the learned potential PET-MAD (8 atoms): 18 s on 16 vCPUs (Intel Xeon).", "r²SCAN single points of the perfect crystal, in the DFT code (14 atoms): 101 s on 8 vCPUs (AMD EPYC).", "r²SCAN relaxations and single points along a slip, in the DFT code, 2 runs (14 atoms): 230 to 601 s each on 16 vCPUs (AMD EPYC).", "PBEsol search for the perfect crystal's volume, in the DFT code (1 atoms): 5 s on 8 vCPUs (AMD EPYC).", "PBEsol single points on r²SCAN's structures, in the DFT code (14 atoms): 58 s on 16 vCPUs (AMD EPYC).", "RPBE search for the perfect crystal's volume, in the DFT code (1 atoms): 5 s on 8 vCPUs (AMD EPYC).", "RPBE single points on r²SCAN's structures, in the DFT code (14 atoms): 87 s on 16 vCPUs (AMD EPYC).", "LDA search for the perfect crystal's volume, in the DFT code (1 atoms): 5 s on 8 vCPUs (AMD EPYC).", "LDA single points on r²SCAN's structures, in the DFT code (14 atoms): 60 s on 16 vCPUs (AMD EPYC)."]}